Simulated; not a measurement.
{"series": "Selective deposition: HfCp(NMe₂)₃ [(cyclopentadienyl)tris(dimethylamido)hafnium] on a layer of each inhibitor on bare Ru(0001)", "what_changes": "the inhibitor", "about": "These values are gathered from the members' own records, and the series may have further members that aren't given here. A pair of members is compared in the methods that have both. The methods disagree on it if two put it in opposite orders, each by more than any stated margin, and it's otherwise too close to tell if one is within that margin. Signs are counted likewise. A percentage is null where the mean size is within the margin. Agreement between methods doesn't show that they're right.", "quantities": [{"quantity": "the whole precursor's adsorption energy on the full layer, in eV", "methods_and_checks": ["Plane-wave PAW DFT on slabs in the DFT code. Learned potentials proposed the structures, r²SCAN+rVV10 converged them, and any other method is a single point on those. Energies have no zero-point terms. Each member has the fastest of its searched reactions, by transition-state theory at 250 °C and 10 Pa, so the sort can change along the series. A product can fall back until its by-product leaves, or until a further step uses it up, which is assumed to take a second. An H atom that splits off an arriving molecule on a metal is assumed not to return. The layer is one packing in a small periodic cell, on an ideal slab, and a missing molecule repeats in every cell. A real layer has a range of gaps, and boundaries and dirt, and can spread aside to make room. A co-reactant can also change it, as by hydrolysing a silane's remaining ligands. So these numbers don't say whether a real film grows. No barrier in a layer has been checked against a measurement. Forty cases on layers were searched again, from another seed and with twice the effort. In r²SCAN+rVV10, 76 bound states moved by 0.06 eV on average (5% of the binding), and three were lower by 0.2 to 0.9 eV. 126 reactions' tops moved by 0.15 eV (13% of their mean distance from the gas's level): 12 were lower by 0.2 to 1.3 eV, and 14 higher by 0.2 to 1.0. So the fastest rate at 250 °C moved over a hundredfold on 17 of 75 faces. Both searches share their potentials and their rules for sites, and can miss the same path. These are calculated steps on ideal slabs, and no forecast of whether or where a film grows, even where the methods agree. A rule that we built on such steps called 22 of 50 published cases of selective deposition rightly (44%), where always saying “no selectivity” gets 25."], "members": [{"member": "AcOH [acetic acid]", "r²SCAN+rVV10": -0.59, "rev-vdW-DF2": -0.5, "optB88-vdW": -0.78}, {"member": "BuNH₂ [butylamine]", "r²SCAN+rVV10": -0.88, "rev-vdW-DF2": -0.73, "optB88-vdW": -1.09}, {"member": "BuSH [butanethiol]", "r²SCAN+rVV10": -0.7, "rev-vdW-DF2": -0.59, "optB88-vdW": -0.9}, {"member": "C₆H₆ [benzene]", "r²SCAN+rVV10": -0.83, "rev-vdW-DF2": -0.7, "optB88-vdW": -0.95}, {"member": "EtI [iodoethane]", "r²SCAN+rVV10": -0.94, "rev-vdW-DF2": -0.75, "optB88-vdW": -1.0}, {"member": "EtOH [ethanol]", "r²SCAN+rVV10": -0.64, "rev-vdW-DF2": -0.55, "optB88-vdW": -0.82}, {"member": "EtSH [ethanethiol]", "r²SCAN+rVV10": -0.73, "rev-vdW-DF2": -0.54, "optB88-vdW": -0.8}, {"member": "Et₂S [diethyl sulfide]", "r²SCAN+rVV10": -0.9, "rev-vdW-DF2": -0.77, "optB88-vdW": -1.1}, {"member": "HCOOH [formic acid]", "r²SCAN+rVV10": -1.12, "rev-vdW-DF2": -0.91, "optB88-vdW": -1.22}, {"member": "Hacac [acetylacetone (enol)]", "r²SCAN+rVV10": -1.03, "rev-vdW-DF2": -0.87, "optB88-vdW": -1.21}, {"member": "Hhfac [hexafluoroacetylacetone (enol)]", "r²SCAN+rVV10": -0.83, "rev-vdW-DF2": -0.7, "optB88-vdW": -1.05}, {"member": "Hthd [2,2,6,6-tetramethyl-3,5-heptanedione (enol)]", "r²SCAN+rVV10": -0.7, "rev-vdW-DF2": -0.6, "optB88-vdW": -0.88}, {"member": "IMe [1,3-dimethylimidazol-2-ylidene]", "r²SCAN+rVV10": -0.7, "rev-vdW-DF2": -0.6, "optB88-vdW": -0.86}, {"member": "MeSH [methanethiol]", "r²SCAN+rVV10": -0.7, "rev-vdW-DF2": -0.55, "optB88-vdW": -0.83}, {"member": "MeSO₃H [methanesulfonic acid]", "r²SCAN+rVV10": -0.77, "rev-vdW-DF2": -0.64, "optB88-vdW": -0.92}, {"member": "NMe₃ [trimethylamine]", "r²SCAN+rVV10": -0.88, "rev-vdW-DF2": -0.71, "optB88-vdW": -0.99}, {"member": "PhNMe₂ [N,N-dimethylaniline]", "r²SCAN+rVV10": -0.87, "rev-vdW-DF2": -0.67, "optB88-vdW": -0.95}, {"member": "PhSH [benzenethiol]", "r²SCAN+rVV10": -0.92, "rev-vdW-DF2": -0.77, "optB88-vdW": -1.03}, {"member": "Si(nPr)(OMe)₃ [trimethoxy(propyl)silane]", "r²SCAN+rVV10": -0.79, "rev-vdW-DF2": -0.66, "optB88-vdW": -0.97}, {"member": "Si(nPr)Cl₃ [trichloro(propyl)silane]", "r²SCAN+rVV10": -2.67, "rev-vdW-DF2": -2.3, "optB88-vdW": -2.41}, {"member": "SiMe₂(NMe₂)₂ [bis(dimethylamino)dimethylsilane]", "r²SCAN+rVV10": -0.8, "rev-vdW-DF2": -0.66, "optB88-vdW": -0.96}, {"member": "SiMe₂(nBu)(NMe₂) [butyl(dimethylamino)dimethylsilane]", "r²SCAN+rVV10": -0.78, "optB88-vdW": -1.03}, {"member": "SiMe₃(NMe₂) [(dimethylamino)trimethylsilane]", "r²SCAN+rVV10": -0.78, "rev-vdW-DF2": -0.65, "optB88-vdW": -0.93}, {"member": "aniline", "r²SCAN+rVV10": -1.16, "rev-vdW-DF2": -0.94, "optB88-vdW": -1.23}, {"member": "benzaldehyde", "r²SCAN+rVV10": -1.02, "rev-vdW-DF2": -0.85, "optB88-vdW": -1.18}, {"member": "benzotriazole", "r²SCAN+rVV10": -1.18, "rev-vdW-DF2": -0.97, "optB88-vdW": -1.26}, {"member": "butanal", "r²SCAN+rVV10": -0.77, "rev-vdW-DF2": -0.59, "optB88-vdW": -0.96}, {"member": "hexyne [3-hexyne]", "r²SCAN+rVV10": -0.86, "rev-vdW-DF2": -0.73, "optB88-vdW": -1.04}, {"member": "iPrOH [isopropanol]", "r²SCAN+rVV10": -0.66, "rev-vdW-DF2": -0.54, "optB88-vdW": -0.82}, {"member": "pyridine", "r²SCAN+rVV10": -0.61, "rev-vdW-DF2": -0.52, "optB88-vdW": -0.76}, {"member": "tBuCOOH [pivalic acid]", "r²SCAN+rVV10": -0.64, "rev-vdW-DF2": -0.55, "optB88-vdW": -0.83}, {"member": "thiophene", "r²SCAN+rVV10": -1.0, "rev-vdW-DF2": -0.84, "optB88-vdW": -1.11}, {"member": "triazole [1,2,4-triazole]", "r²SCAN+rVV10": -0.98, "rev-vdW-DF2": -0.76, "optB88-vdW": -1.09}]}, {"quantity": "the energy of the fastest reaction's top on the full layer, from the reactants, in eV"}, {"quantity": "the whole precursor's adsorption energy on the layer with one molecule missing, in eV", "methods_and_checks": ["Plane-wave PAW DFT on slabs in the DFT code. Learned potentials proposed the structures, r²SCAN+rVV10 converged them, and any other method is a single point on those. Energies have no zero-point terms. Each member has the fastest of its searched reactions, by transition-state theory at 250 °C and 10 Pa, so the sort can change along the series. A product can fall back until its by-product leaves, or until a further step uses it up, which is assumed to take a second. An H atom that splits off an arriving molecule on a metal is assumed not to return. The layer is one packing in a small periodic cell, on an ideal slab, and a missing molecule repeats in every cell. A real layer has a range of gaps, and boundaries and dirt, and can spread aside to make room. A co-reactant can also change it, as by hydrolysing a silane's remaining ligands. So these numbers don't say whether a real film grows. No barrier in a layer has been checked against a measurement. Forty cases on layers were searched again, from another seed and with twice the effort. In r²SCAN+rVV10, 76 bound states moved by 0.06 eV on average (5% of the binding), and three were lower by 0.2 to 0.9 eV. 126 reactions' tops moved by 0.15 eV (13% of their mean distance from the gas's level): 12 were lower by 0.2 to 1.3 eV, and 14 higher by 0.2 to 1.0. So the fastest rate at 250 °C moved over a hundredfold on 17 of 75 faces. Both searches share their potentials and their rules for sites, and can miss the same path. These are calculated steps on ideal slabs, and no forecast of whether or where a film grows, even where the methods agree. A rule that we built on such steps called 22 of 50 published cases of selective deposition rightly (44%), where always saying “no selectivity” gets 25."], "members": [{"member": "AcOH [acetic acid]", "r²SCAN+rVV10": -0.66, "rev-vdW-DF2": -0.54, "optB88-vdW": -0.81}, {"member": "BuNH₂ [butylamine]", "r²SCAN+rVV10": -1.98, "rev-vdW-DF2": -1.7, "optB88-vdW": -1.82}, {"member": "BuSH [butanethiol]", "r²SCAN+rVV10": -0.74, "rev-vdW-DF2": -0.6, "optB88-vdW": -0.93}, {"member": "C₆H₆ [benzene]", "r²SCAN+rVV10": -1.54, "rev-vdW-DF2": -1.34, "optB88-vdW": -1.42}, {"member": "EtI [iodoethane]", "r²SCAN+rVV10": -2.15, "rev-vdW-DF2": -1.77, "optB88-vdW": -1.79}, {"member": "EtOH [ethanol]", "r²SCAN+rVV10": -0.7, "rev-vdW-DF2": -0.59, "optB88-vdW": -0.86}, {"member": "EtSH [ethanethiol]", "r²SCAN+rVV10": -0.78, "rev-vdW-DF2": -0.59, "optB88-vdW": -0.85}, {"member": "Et₂S [diethyl sulfide]", "r²SCAN+rVV10": -1.78, "rev-vdW-DF2": -1.47, "optB88-vdW": -1.64}, {"member": "HCOOH [formic acid]", "r²SCAN+rVV10": -1.09, "rev-vdW-DF2": -0.88, "optB88-vdW": -1.2}, {"member": "Hacac [acetylacetone (enol)]", "r²SCAN+rVV10": -1.21, "rev-vdW-DF2": -0.94, "optB88-vdW": -1.25}, {"member": "Hhfac [hexafluoroacetylacetone (enol)]", "r²SCAN+rVV10": -2.55, "rev-vdW-DF2": -2.12, "optB88-vdW": -2.29}, {"member": "Hthd [2,2,6,6-tetramethyl-3,5-heptanedione (enol)]", "r²SCAN+rVV10": -2.23, "rev-vdW-DF2": -1.92, "optB88-vdW": -2.06}, {"member": "IMe [1,3-dimethylimidazol-2-ylidene]", "r²SCAN+rVV10": -1.15, "rev-vdW-DF2": -0.95, "optB88-vdW": -1.31}, {"member": "MeSH [methanethiol]", "r²SCAN+rVV10": -0.78, "rev-vdW-DF2": -0.6, "optB88-vdW": -0.88}, {"member": "MeSO₃H [methanesulfonic acid]", "r²SCAN+rVV10": -0.72, "rev-vdW-DF2": -0.57, "optB88-vdW": -0.87}, {"member": "NMe₃ [trimethylamine]", "r²SCAN+rVV10": -1.07, "rev-vdW-DF2": -0.88, "optB88-vdW": -1.19}, {"member": "PhNMe₂ [N,N-dimethylaniline]", "r²SCAN+rVV10": -1.41, "rev-vdW-DF2": -1.12, "optB88-vdW": -1.43}, {"member": "PhSH [benzenethiol]", "r²SCAN+rVV10": -2.2, "rev-vdW-DF2": -1.49, "optB88-vdW": -1.54}, {"member": "Si(nPr)(OMe)₃ [trimethoxy(propyl)silane]", "r²SCAN+rVV10": -2.0, "rev-vdW-DF2": -1.7, "optB88-vdW": -1.78}, {"member": "Si(nPr)Cl₃ [trichloro(propyl)silane]", "r²SCAN+rVV10": -3.74, "rev-vdW-DF2": -2.96, "optB88-vdW": -2.96}, {"member": "SiMe₂(NMe₂)₂ [bis(dimethylamino)dimethylsilane]", "r²SCAN+rVV10": -1.79, "rev-vdW-DF2": -1.47, "optB88-vdW": -1.55}, {"member": "SiMe₂(nBu)(NMe₂) [butyl(dimethylamino)dimethylsilane]", "r²SCAN+rVV10": -1.96, "rev-vdW-DF2": -1.61, "optB88-vdW": -1.74}, {"member": "SiMe₂(nOct)(NMe₂) [(dimethylamino)dimethyl(octyl)silane]", "r²SCAN+rVV10": -1.33, "rev-vdW-DF2": -1.12, "optB88-vdW": -1.37}, {"member": "SiMe₃(NMe₂) [(dimethylamino)trimethylsilane]", "r²SCAN+rVV10": -2.57, "rev-vdW-DF2": -1.92, "optB88-vdW": -2.01}, {"member": "aniline", "r²SCAN+rVV10": -2.56, "rev-vdW-DF2": -1.83, "optB88-vdW": -1.83}, {"member": "benzaldehyde", "r²SCAN+rVV10": -1.2, "rev-vdW-DF2": -0.98, "optB88-vdW": -1.28}, {"member": "benzotriazole", "r²SCAN+rVV10": -1.73, "rev-vdW-DF2": -1.17, "optB88-vdW": -1.3}, {"member": "butanal", "r²SCAN+rVV10": -0.96, "rev-vdW-DF2": -0.74}, {"member": "hexyne [3-hexyne]", "r²SCAN+rVV10": -0.77, "rev-vdW-DF2": -0.65, "optB88-vdW": -0.93}, {"member": "iPrOH [isopropanol]", "r²SCAN+rVV10": -1.46, "rev-vdW-DF2": -1.07, "optB88-vdW": -1.19}, {"member": "pyridine", "r²SCAN+rVV10": -0.71, "rev-vdW-DF2": -0.59, "optB88-vdW": -0.85}, {"member": "tBuCOOH [pivalic acid]", "r²SCAN+rVV10": -0.75, "rev-vdW-DF2": -0.62, "optB88-vdW": -0.95}, {"member": "thiophene", "r²SCAN+rVV10": -1.26, "rev-vdW-DF2": -0.97, "optB88-vdW": -1.22}, {"member": "triazole [1,2,4-triazole]", "r²SCAN+rVV10": -1.34, "rev-vdW-DF2": -1.04, "optB88-vdW": -1.3}]}, {"quantity": "the energy of the fastest reaction's top on the layer with one molecule missing, from the reactants, in eV"}]}